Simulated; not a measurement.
{"formula": "LiLa3SnS7", "space_group": "P6_3", "property": "elastic stiffness", "method": {"name": "r²SCAN, from the stresses under strains of about 1% with the atoms relaxed, at 0 K", "program": "dft", "known_error": "In our tests of r²SCAN on semiconductors and insulators without moments, the bulk modulus was typically 6% from the measured one (167 crystals), and the shear modulus 4%, mostly too high (57)."}, "notes": ["The constants are the independent ones, in Voigt's notation, with x along a and y in the plane of a and b.", "The first three moduli are a polycrystal's, as Hill's means of Reuss's and Voigt's bounds, and they give the sound speeds and the Debye temperature. The hydrostatic bulk modulus is a single crystal's, in the limit of zero pressure. The minimum conductivity is Cahill's estimate of what vibrations alone would carry in the same solid fully disordered, at high temperature, and isn't the crystal's.", "An elastically stable crystal can still have unstable vibrations.", "The values leave out spin–orbit coupling.", "The remaining notes are on the crystal's structure and ground state.", "The gap in r²SCAN is typically 20 to 30% too narrow, by our tests."], "structure": {"cell": {"a": 10.346, "c": 6.087}, "sites": [["Li", "2a", 0, 0, 0], ["La", "6c", 0.1359, 0.3578, 0.2331], ["Sn", "2b", "1/3", "2/3", 0.6584], ["S", "2b", "1/3", "2/3", 0.0452], ["S", "6c", 0.0917, 0.575, 0.494], ["S", "6c", 0.0947, 0.2434, 0.7727]], "relaxed_in": "r²SCAN", "starting_structure": "a guess, made by putting other elements into another crystal's structure, and relaxing or resizing it with learned potentials"}, "values": {"bulk_modulus_GPa": 56.2, "shear_modulus_GPa": 26.2, "young_modulus_GPa": 68.1, "poisson_ratio": 0.3, "elastically_stable": true, "elastic_constants_GPa": {"C11": 101, "C12": 34.6, "C13": 47.9, "C33": 57.9, "C44": 36.8}, "density_g_per_cm3": 4.51, "hydrostatic_bulk_modulus_GPa": 54.6, "bulk_modulus_bounds_GPa": [54.6, 57.8], "shear_modulus_bounds_GPa": [22.6, 29.9], "universal_anisotropy_index": 1.7, "bulk_over_shear_modulus": 2.14, "young_moduli_along_x_y_z_GPa": [60.7, 60.7, 24.0], "linear_compressibilities_along_x_y_z_per_TPa": [3.08, 3.08, 12.2], "longitudinal_sound_speed_km_per_s": 4.49, "transverse_sound_speed_km_per_s": 2.41, "mean_sound_speed_km_per_s": 2.69, "debye_temperature_K": 280, "minimum_lattice_thermal_conductivity_W_per_m_K": 0.63}, "measured": ["Measured: density 4.631 g/cm³ (hexagonal, calculated from X-ray cell)."], "ground_state": {"method": "r²SCAN", "program": "dft", "energy_above_hull_meV_per_atom": 0, "magnetic_order": "none"}, "run_times": {"this_property": ["r²SCAN relaxation in a fixed cell for the elastic constants, 5 runs (24 atoms, 45 k-points): from 21 s (4 steps) to 2.3 min (5 steps) on 16 vCPUs (Intel Xeon), summing to 4.5 min."]}}